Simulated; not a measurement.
{"reaction": "Ru(dmpd)2 + C6H5OH → Ru(OC6H5)(dmpd) + Hdmpd", "site": "C6H5OH stands for a phenolic hydroxyl. The surface is an oxidised carbon mask, or a resist.", "what": "Exchange. It breaks Ru–C and H–O, and makes Ru–O and H–C.", "abbreviations": {"dmpd": "2,4-dimethylpentadienyl, C7H11", "Hdmpd": "2,4-dimethyl-1,3-pentadiene, C7H12"}, "about": "In area-selective deposition, unwanted growth often starts at a few sites or flaws of the surface that should stay bare. This is one first reaction at such a site, of a precursor, a fragment of one, an inhibitor, a co-reactant or a by-product. The second reactant is a small molecule that stands for one site of a surface, and its other groups only cap the bonds that would go on into the solid. It's free in the gas, so it lacks the solid's stiffness, crowding and neighbouring sites, and a cap that bends round and binds can set a value or a trend. Each molecule is taken as a monomer, though some dimerise, as many of Al's do. The entropies and rates are those of two free molecules, so they don't give a chance of sticking to a surface. The reaction was listed by rule, so the same pair may react faster in another way, and its molecules may never have been made. A complex may be held by a cap, and needn't be the lowest. Formulas show which atoms were joined at the start, and no multiple bonds.", "method": {"program": "PySCF 2.15.1, in Gaussian basis sets with density fitting. Elements beyond Kr have scalar-relativistic core potentials, and lighter ones no relativity.", "search": "The learned potential OrbMol-v2 searched each molecule's shapes, conformers and spins. It sought the path from random guesses with the bonds half made, and by drawing the free molecules together, and followed each saddle down on both sides. Isomers of one complex are taken to interconvert freely.", "structures": "The lowest few forms of each molecule and the lowest path's saddles were relaxed in ωB97X-D3(BJ), in def2-TZVP with def2-SVP on C and H. So were that path's intermediates, and the reactants' complex and the deepest one where the potential binds them by over 34 kJ/mol, in one whole spin. That functional also gave the harmonic vibrations (by finite differences), the dipoles, the Mayer bond orders and the Hirshfeld charges, whose free atoms are spherical, spin-restricted Hartree–Fock ones.", "energies": "Single points on those structures in def2-TZVPD, with no counterpoise correction. ωB97M-V is the main method, and each molecule has the spin that is lowest in it. Open shells are unrestricted, and so is a singlet saddle, pair's complex or molecule with a partly filled d shell, where ωB97X-D3(BJ) finds that lower. Those states were tested for stability only in that functional, from which the others start. The d⁰ molecules of Cr, Ru and Os were tested too, unless a doubt says otherwise, but are taken as open shells only where all four functionals prefer that by 8 kJ/mol or more, since exact exchange favours it. Other singlet molecules are restricted and untested. r²SCAN has no exact exchange, and usually puts barriers too low. Spin–orbit coupling is left out, but for the levels of free O, OH and halogen atoms, which are from separate first-order PBE0 runs in our DFT code.", "thermal_terms": "Ideal gases at 1 bar, of rigid rotors with unscaled harmonic vibrations, each in one conformer. The entropy of modes under about 100 cm⁻¹ is damped by Grimme's formula. All the methods share these terms.", "rates": "Transition-state theory from the free reactants over each saddle, with Eckart's tunnelling. That is in series with their meeting, as hard spheres 5 Å across, and with the products' parting, by detailed balance with such a meeting (or for a single product, with its falling apart at kT/h). They're forward rates, in the limit of high pressure, with any complex in a steady state. An error of 10 kJ/mol changes one eightfold at 300 °C. The shared entropies' error can be tenfold too, and isn't in the spread."}, "known_errors": ["Against measurements on small molecules, ωB97M-V missed three of our five marks. Its reaction enthalpies are off by 7 kJ/mol on average (8%) in 27 cases with no transition metal, which passed, and by 20 (24%) in 14 with one, which missed. Its 16 rates of abstraction are off threefold on average, which passed. Its 12 other rates are off twentyfold, and their changes between like cases by 106%, which missed. The worst are its only two of transition metals: Ti(NMe2)4 with NH3 is ten million times too slow, for no known reason, and Fe(CO)4 with H2, which changes spin, 20,000 times too fast. Its 20 activation energies are off by 7 kJ/mol (42%), which missed. In that order CCSD(T), which lacks that Ti case, is off by 6%, 16%, elevenfold, eightfold and 21%. Four more cases have no calculated rate. Nearly all the rates are of silanes and germanes, and none is of Mo, W, Ru, Rh or Ir, nor of an exchange between centres, a silylation, an addition to an oxo or a transfer of O.", "In 47 random cases with a rate, most of them small, a separate search from other random starts gave one over ten times higher in 1 (2%), by 300,000 times, and over ten times lower in 2.", "DFT refines only the potential's lowest saddle for a stage, unless that fails. ", "No site's model was checked against a measurement on a surface. So a small difference between two sites may be chance."], "molecules": {"Ru(dmpd)2": {"spin": "singlet", "reacting_bonds": ["Ru–C 2.15 Å, order 0.51; summed over that group's 5 donor atoms, 2.79"], "charges_e": ["Ru +0.38"], "dipole_D": 2.13, "symmetry_number": 2}, "C6H5OH": {"spin": "singlet", "reacting_bonds": ["H–O 0.96 Å, order 0.96"], "dipole_D": 1.35, "symmetry_number": 1}, "Ru(OC6H5)(dmpd)": {"search": "This form is from a further search, which started from a like molecule's form. It's 8 kJ/mol under the first search's in ωB97M-V, from which the path was sought.", "spin": "singlet", "reacting_bonds": ["Ru–O 2.04 Å, order 0.55"], "charges_e": ["Ru +0.38"], "dipole_D": 3.02, "symmetry_number": 1}, "Hdmpd": {"spin": "singlet", "reacting_bonds": ["H–C 1.10 Å, order 0.96"], "dipole_D": 0.53, "symmetry_number": 1}}, "reaction_enthalpy_at_298_K_kJ_mol": {"ωB97M-V": 120.5, "PW6B95-D3(BJ)": 114.5, "PBE0-D3(BJ)": 121.8, "r²SCAN-D4": 112.0, "range": "9.8 kJ/mol, 8% of their mean size", "signs": "agree"}, "of_which_zero_point_kJ_mol": -8.2, "reaction_entropy_at_298_K_J_mol_K": 54.2, "ωB97M-V_reaction_free_energy_at_1_bar_kJ_mol": {"100 °C": 101.1, "200 °C": 97.0, "300 °C": 93.1, "400 °C": 89.5}, "paths": [{"whole_spin": "singlet", "tries": 116, "path": "The lowest found. A lower one may exist.", "stages": [{"saddle_between": "the reactants' complex and the products' complex, by descents on the potential, whose saddle is like this one", "imaginary_mode_cm-1": "1377i", "enthalpy_over_the_free_reactants_at_298_K_kJ_mol": {"ωB97M-V": 60.1, "PW6B95-D3(BJ)": 59.9, "PBE0-D3(BJ)": 51.0, "r²SCAN-D4": 32.6, "range": "27.5 kJ/mol, 54% of their mean size", "signs": "agree"}, "of_which_zero_point_kJ_mol": -10.8, "entropy_at_298_K_J_mol_K": -187.4, "parting": ["Ru–C 2.15 Å, order 0.50; summed over that group's 5 donor atoms, 1.78", "H–O 1.23 Å, order 0.40"], "forming": ["Ru–O 2.11 Å, order 0.36", "H–C 1.37 Å, order 0.55"], "charge_on_the_first_reactants_atoms_e": 0.1, "structure_Å": "Ru 0.00 0.00 0.00; C 1.45 -0.20 1.63; H 2.53 -0.13 1.44; H 1.14 -1.11 2.13; C 0.75 1.03 1.74; C 1.49 2.34 1.67; H 1.68 2.70 2.70; H 0.90 3.12 1.15; H 2.46 2.23 1.17; C -0.69 1.10 1.88; H -1.11 2.08 1.64; C -1.63 0.19 2.43; C -1.35 -1.04 3.05; H -2.18 -1.54 3.55; H -0.37 -1.17 3.53; C -3.09 0.54 2.19; H -3.74 0.10 2.95; H -3.24 1.63 2.16; H -3.39 0.14 1.20; C 1.06 -0.87 -1.62; H 0.37 -1.23 -2.39; H 1.87 -1.57 -1.40; C 1.42 0.51 -1.52; C 2.87 0.90 -1.33; H 2.99 1.89 -0.87; H 3.40 0.15 -0.72; H 3.36 0.92 -2.32; C 0.43 1.54 -1.46; H 0.80 2.55 -1.27; C -0.98 1.35 -1.37; C -1.58 0.06 -1.48; H -2.63 0.00 -1.16; H -1.34 -0.63 -2.29; C -1.83 2.54 -0.99; H -2.23 3.01 -1.90; H -2.68 2.23 -0.37; H -1.25 3.30 -0.44; O -0.62 -1.88 0.74; H -1.09 -1.66 1.85; C -1.38 -2.72 -0.03; C -0.77 -3.57 -0.95; H 0.32 -3.54 -1.05; C -1.53 -4.43 -1.73; H -1.04 -5.08 -2.46; C -2.93 -4.46 -1.59; H -3.53 -5.14 -2.21; C -3.54 -3.63 -0.66; H -4.62 -3.65 -0.53; C -2.78 -2.76 0.12; H -3.26 -2.10 0.85"}], "lowest_complexes_found": [{"what": "the reactants' complex", "enthalpy_over_the_free_reactants_at_298_K_kJ_mol": {"ωB97M-V": -35.9, "PW6B95-D3(BJ)": -33.7, "PBE0-D3(BJ)": -34.7, "r²SCAN-D4": -33.7, "range": "2.2 kJ/mol, 6% of their mean size", "signs": "agree"}, "entropy_at_298_K_J_mol_K": -165.3, "parting": ["Ru–C 2.16 Å, order 0.51; summed over that group's 5 donor atoms, 2.83", "H–O 0.98 Å, order 0.88"], "forming": ["Ru–O 3.73 Å, order 0.00", "H–C 2.36 Å, order 0.04"], "charge_on_the_first_reactants_atoms_e": 0.07}]}], "rates": {"°C": [100, 200, 300, 400], "log10_rate_constant_cm3_per_molecule_and_s": {"ωB97M-V": [-24.8, -22.9, -21.7, -20.8], "PW6B95-D3(BJ)": [-24.7, -22.9, -21.7, -20.8], "PBE0-D3(BJ)": [-24.1, -21.9, -20.9, -20.1], "r²SCAN-D4": [-22.6, -20.0, -19.2, -18.7], "range": [2.2, 2.9, 2.5, 2.1]}, "ωB97M-V_log10_chance_per_collision": [-15.2, -13.4, -12.2, -11.4], "ωB97M-V_limited_at_300_°C_by": "a saddle", "ωB97M-V_tunnelling_factor_at_the_highest_saddle": [1.0, 1.0, 1.0, 1.0]}, "doubts": ["Some of these results are doubtful; see the notes after them."], "notes_on_the_results": {"doubts": ["In the product the new group has bent back and binds the metal again (Ru–C 2.26 Å, order 0.20; Ru–C 2.35 Å, order 0.30), which lowers its enthalpy and entropy. A surface may not allow that, unless it's by a neighbouring group of the site itself.", "On the potential the singlet saddle's descent towards the reactants stops in a strained form, about 27 kJ/mol over them. The way between the two wasn't sought, so the barrier may be higher."]}, "run_times": ["search over shapes, conformers and spins, with the learned potential OrbMol-v2, 2 runs (31 to 37 atoms): 256 to 268 s each on 16 vCPUs (AMD EPYC).", "ωB97X-D3(BJ) relaxations and vibrations, and single points in four functionals, in PySCF, 3 runs (31 to 37 atoms): 3,939 to 14,267 s each on 16 vCPUs (AMD EPYC, Intel Xeon).", "search over shapes, conformers and spins, with the learned potential OrbMol-v2, 2 runs (13 to 19 atoms): 37 to 59 s each on 4 vCPUs (AMD EPYC).", "ωB97X-D3(BJ) relaxations and vibrations, and single points in four functionals, in PySCF (13 atoms): 454 s on 4 vCPUs (Intel Xeon).", "ωB97X-D3(BJ) relaxations and vibrations, and single points in four functionals, in PySCF (19 atoms): 554 s on 8 vCPUs (AMD EPYC).", "search for a reaction's path, with the learned potential OrbMol-v2 (50 atoms): 4,421 s on 16 vCPUs (AMD EPYC).", "ωB97X-D3(BJ) saddle search and vibrations, and single points in four functionals, in PySCF (50 atoms): 16,577 s on 32 vCPUs (AMD EPYC).", "ωB97X-D3(BJ) relaxation of a complex, its vibrations, and single points in four functionals, in PySCF (50 atoms): 16,416 s on 32 vCPUs (Intel Xeon)."]}